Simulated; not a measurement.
{"film": "amorphous In–Ga–Zn oxide (In:Ga:Zn = 5:1:6)", "defect": "an added N₂ molecule", "series": "N₂ molecules in amorphous In–Ga–Zn oxide (In:Ga:Zn = 5:1:6), from site to site", "method": "Plane-wave PAW DFT in our DFT code, at the one k-point (¼, ¼, ¼) and at the film's own fixed lattice. r²SCAN found the structures, with the middle of a smooth cutoff at 330 eV in the searches and then at 540 eV. HSE06, DD-PBE0 and HISS are single points at those structures, at 510 eV. DD-PBE0 has 1/ε∞ = 0.256 of exact exchange, by the film's calculated ε∞, and HISS is a double range-separated hybrid. An even number of electrons was relaxed without spin, and then tested for a lower magnetic state in r²SCAN, but not in the hybrids. \"HSE06, relaxed\" is no single point, but has each structure converged again in HSE06. At each charge DFT relaxed starting structures about the site. Where a first round of those gave a form of the wanted sort, with an even number of electrons, a learned potential proposed more. The lowest form of that sort was taken, which needn't be the lowest in the cell. Where hops were searched, it then settled, step by step, into any lower minimum that it reaches with its charge kept, either over less than 0.2 eV or, if that minimum is no hop away, by a way no higher than its lowest hop. The film wasn't annealed about it. Only whole, neutral N₂ was searched. The first starts lay within about 3.5 Å of the chosen O, and were followed wherever they relaxed to. No dispersion correction was added, which would lower a molecule's energy in the film. Its turning and rattling are treated as harmonic vibrations, which is crude in a wide void. A hop moves the defect by over 1.5 Å, or changes which anions are bonded to each other. It keeps its charge all the way, and in r²SCAN has a barrier back of at least 0.15 eV. Ways on which the charge leaves for a band weren't aimed at, and don't count. A hop may only cross the void that it's in, and leaving that can take several times as much, so the lowest doesn't show how mobile it is. It starts beside its cell's widest void, so the barriers to leaving that are probably higher than those between narrower places. A hop's barrier is r²SCAN's highest saddle over the start, with no zero-point energy or correction for images. Where it has several, those within 0.1 eV of that one were tested too, and some lower ones, as where its prefactor is large. Its rate adds the waiting time over any of them that lengthens the wait by a quarter or more in some method. An untested one may still be the slowest. A rate is along that one way, and counts no time in any minimum but the start. A hop's end may fall further. A single hop may be undone, so these aren't the activation energies of diffusion. Climbing-image nudged elastic bands (NEBs) ran towards the likeliest neighbouring minima. A saddle was sought at each hump, and any that converged was relaxed down both sides, until saddles, or NEBs with no hump, joined the two ends, or a few rounds had run. The lowest hops found are given, with each sort of end in turn. Rates are from harmonic transition-state theory with quantum modes and no thermal expansion, times Skodje and Truhlar's tunnelling factor for a parabolic barrier. A prefactor is one saddle's rate divided by exp(−barrier/kT), so it includes the zero-point energy, which the barrier leaves out. Every method's rate has r²SCAN's prefactor, in which any other mode within 15 cm⁻¹ of zero counts as 15. The modes are the whole cell's, at the lower cutoff. Structures and charges are r²SCAN's. A way that was still unjoined after a few rounds of NEBs was dropped, unless those put it under every joined hop, in which case more were run. In, Ga and Zn count as bonded to O, F or N within 2.65, 2.35 and 2.5 Å, and to Cl within 0.35 more. Two anions are bonded within 2.1 Å, or 2.3 with Cl. A metal's count of O leaves out an added O₂. Its bond to O is broken or made if it passes that length by 0.15 Å on both sides.", "film's_making": "The film is modelled by 7 cubic, periodic and stoichiometric cells of 162 atoms, with no surface and no hydrogen of their own. A learned potential cooled each from a melt, at 10 K/ps from 1,900 to 700 K, at no pressure. 1 more of this film's cells was dropped for beginning to crystallise. r²SCAN relaxed the cells to zero pressure, though a cube keeps a shear stress of about 1 GPa, and aged them: it put a vacancy (neutral, and +2) or a proton at each O, or a hydride beside each metal atom, relaxed, undid that and relaxed again, and kept any form that was over 0.04 eV lower with no O–O or metal–metal bond. A wider search can still find lower ones. A sputtered or ALD film isn't made so, and its structure may differ.", "known_errors": "At 14 sites of seven such defects in two compositions, r²SCAN's search was repeated with about twice the starts and paths. Two, of F and Cl in an O's place, found lower starts and hadn't ended. Of the others' 14 lowest barriers, eight stayed within 0.05 eV, and six fell, by 3 to 23%, so a lower hop is often missed. Converged again in cells four times as large, in r²SCAN at the lower cutoff, 13 barriers moved by 0.06 eV (root mean square; 4% of their mean), and one of them by about 20%. Another, which moves 26 atoms, didn't converge there. At the same structures, 94 r²SCAN barriers, none of them O₂'s, differed in VASP by 0.05 eV (root mean square; 4% of their mean), and the oxide ion's by 9%. Against the RPA at the same structures, 131 barriers of F, Cl, N₂ and the oxide ion differed by 8% in r²SCAN, 4% in HSE06, 5% in DD-PBE0 and 14% in HISS (root mean squares, over their mean of 1.3 eV). These defects' prefactors weren't tested, and nor was the harmonic approximation.", "lab_check": "We know of no measured barrier or rate that is surely this defect's, so these values are unchecked.", "cell": {"atoms": "In30 Ga6 Zn36 O90", "side_Å": 12.66, "film's_density_g/cm³": 6.14}, "site": "cell 1, site 138, an O that was chosen beside its cell's widest void", "charges": [{"charge": "0", "start": {"it_is": "an N₂ molecule", "bonds": ["N–N at 1.098 Å"], "its_anions": [{"atom": "N", "its_metals_(and_how_many_O_each_has)": "Zn at 2.42 Å (4 O)", "Bader_charge_e": -0.07}, {"atom": "N", "its_metals_(and_how_many_O_each_has)": "Zn at 2.36 Å (4 O)", "Bader_charge_e": -0.08}]}, "search": "12 relaxations at neighbouring places, 27 NEBs and 6 saddles, some of which may be the same", "hops": [{"hop": "N₂ moves to another place", "its_move_Å": 1.59, "saddles_on_the_way": 2, "film's_change": {"furthest_move": "Zn by 3.05 Å", "move_over_0.5_Å": "5 Zn, 1 In, 2 N and 7 O", "bonds_broken": "4 In–O and 6 Zn–O", "bonds_made": "2 In–O, 1 Ga–O and 6 Zn–O"}, "saddle": {"its_unstable_mode_moves_most": "In", "bonds": ["N–N at 1.098 Å"], "its_anions": [{"atom": "N", "its_metals_(and_how_many_O_each_has)": "Zn at 2.20 Å (4 O)", "Bader_charge_e": -0.07}, {"atom": "N", "its_metals_(and_how_many_O_each_has)": "none", "Bader_charge_e": -0.06}], "moving_O's_metals": "Zn at 1.92 Å (4 O), Zn at 2.00 Å (4 O), Zn at 2.20 Å (4 O), In at 2.32 Å (6 O)", "atoms_within_3.5_Å_of_the_moving_O_xyz": "O 0.00 0.00 0.00; Zn -0.65 -1.49 1.03; Zn -0.30 0.73 -1.83; Zn -1.75 1.24 0.51; In 1.44 1.25 1.31; O -0.49 1.80 1.97; O -1.10 -0.92 -2.54; O 2.57 1.38 -0.46; O -2.17 1.51 -1.39; In 0.60 -1.95 -2.24; O 2.25 -0.54 2.19; O 0.78 -2.68 1.71; O -2.53 -1.95 1.01; In 3.11 -0.45 -1.28; O 0.55 2.33 -2.46; O 2.21 -2.45 -1.09", "imaginary_wavenumber_cm⁻¹": 30}, "end": {"it_is": "an N₂ molecule", "bonds": ["N–N at 1.097 Å"], "its_anions": [{"atom": "N", "its_metals_(and_how_many_O_each_has)": "none", "Bader_charge_e": 0.0}, {"atom": "N", "its_metals_(and_how_many_O_each_has)": "none", "Bader_charge_e": -0.08}]}, "end_over_the_start_eV": {"r²SCAN": 1.34, "HSE06": 1.46, "DD-PBE0": 1.46, "HISS": 1.57}, "barrier_eV": {"r²SCAN": 1.79, "HSE06": 1.8, "DD-PBE0": 1.81, "HISS": 1.83}, "barrier's_range_across_methods": {"eV": 0.04, "percent_of_their_mean": 2}, "zero-point_change_eV": 0.02, "rates": {"100 °C": {"prefactor_THz": 1.6, "log10_of_the_rate_per_second": {"r²SCAN": -12.0, "HSE06": -12.2, "DD-PBE0": -12.2, "HISS": -12.5}, "range_in_decades": 0.5}, "250 °C": {"prefactor_THz": 1.8, "log10_of_the_rate_per_second": {"r²SCAN": -5.0, "HSE06": -5.1, "DD-PBE0": -5.2, "HISS": -5.4}, "range_in_decades": 0.4}, "400 °C": {"prefactor_THz": 1.9, "log10_of_the_rate_per_second": {"r²SCAN": -1.2, "HSE06": -1.2, "DD-PBE0": -1.3, "HISS": -1.4}, "range_in_decades": 0.3}}, "notes": ["At the saddle, relaxing in HSE06 led to another structure, with a move of 0.6 Å, so that has no value.", "At the end, relaxing in HSE06 led to another structure, with a move of 0.8 Å, so that has no value.", "Much of the cell rearranges on the way, so its barrier and prefactor may depend strongly on the cell's size."]}], "barriers_of_the_other_hops_that_were_found,_in_r²SCAN_at_the_lower_cutoff_eV": [2.76, 3.36]}], "note_on_the_runs": "A run of rough relaxations has up to four, with the time of all and the steps of the longest.", "run_times": ["rough r²SCAN relaxations of a search, in our DFT code, 3 runs (164 atoms): 516 to 777 s each on 4 vCPUs (AMD EPYC, Intel Xeon).", "rough r²SCAN bands, with their saddles and descents, in our DFT code, 27 runs (164 atoms): 242 to 6,970 s each on 4 vCPUs (AMD EPYC, Intel Xeon).", "r²SCAN saddle search and single point, in our DFT code (164 atoms): 376 s on 8 vCPUs (Intel Xeon).", "single points in HSE06, DD-PBE0, HISS, with the search for lower states, in our DFT code, 2 runs (164 atoms): 43 to 58 s each on one H100.", "HSE06 saddle search and single point, in our DFT code (164 atoms): 99 s on one H100.", "r²SCAN relaxation and single point, in our DFT code (164 atoms): 311 s on 8 vCPUs (Intel Xeon).", "HSE06 relaxation and single point, in our DFT code (164 atoms): 33 s on one H100.", "the whole cell's rough r²SCAN force constants, by finite differences, in our DFT code, 2 runs (164 atoms): 190 to 200 s each on one H100."]}